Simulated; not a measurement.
{"series": "The (110) films of Al3Sc (L12) with both faces ending in Al, with Cl on the upper face", "what_changes": "the thickness", "about": "These values are gathered from the members' own records, and the series may have further members that aren't given here. A pair of members is compared in the methods that have both. The methods disagree on it if two put it in opposite orders, each by more than any stated margin, and it's otherwise too close to tell if one is within that margin. Signs are counted likewise. A percentage is null where the mean size is within the margin. Agreement between methods doesn't show that they're right.", "quantities": [{"quantity": "the ballistic conductance per area along [001], in 1/(fΩ m²)", "methods_and_checks": ["Plane-wave DFT in VASP, for perfect, free-standing cuts through the crystal, relaxed in r²SCAN, and scaled to each other method's lattice. The cover has one atom in each repeat of the bare film, or 4.2 per nm². It's perfectly ordered, so it changes the bands but scatters nothing. Its atoms lie 4.1 Å apart, in rows that are 5.8 Å apart and run at 0° to [001] and 90° to [1-10]. Sizes are nominal. The ballistic conductance counts the open channels at 300 K, and isn't a resistivity. It hasn't been checked against measurements."], "members": [{"member": "0.72 nm, of Al8Sc2Cl", "r²SCAN": 0.646, "PBEsol": 0.656, "RPBE": 0.634}, {"member": "1.30 nm, of Al14Sc4Cl", "r²SCAN": 0.542, "PBEsol": 0.569, "RPBE": 0.523}], "agreement": {"margin": 0.02, "all methods": {"on_each_member's_sign": {"agree": 2, "disagree": 0}, "on_each_pair's_order": {"agree": 1, "disagree": 0}}, "PBEsol against r²SCAN": {"on_each_member's_sign": {"agree": 2, "disagree": 0}, "on_each_pair's_order": {"agree": 1, "disagree": 0}, "mean_difference": 0.0185, "mean_absolute_difference_as_percent_of_the_mean_size": 3.1, "mean_absolute_difference_in_changes_between_members_as_percent_of_their_mean_size": 16.3}, "RPBE against r²SCAN": {"on_each_member's_sign": {"agree": 2, "disagree": 0}, "on_each_pair's_order": {"agree": 1, "disagree": 0}, "mean_difference": -0.0155, "mean_absolute_difference_as_percent_of_the_mean_size": 2.6, "mean_absolute_difference_in_changes_between_members_as_percent_of_their_mean_size": 6.7}}}, {"quantity": "the ballistic conductance per area along [1-10], in 1/(fΩ m²)", "methods_and_checks": ["Plane-wave DFT in VASP, for perfect, free-standing cuts through the crystal, relaxed in r²SCAN, and scaled to each other method's lattice. The cover has one atom in each repeat of the bare film, or 4.2 per nm². It's perfectly ordered, so it changes the bands but scatters nothing. Its atoms lie 4.1 Å apart, in rows that are 5.8 Å apart and run at 0° to [001] and 90° to [1-10]. Sizes are nominal. The ballistic conductance counts the open channels at 300 K, and isn't a resistivity. It hasn't been checked against measurements."], "members": [{"member": "0.72 nm, of Al8Sc2Cl", "r²SCAN": 0.5, "PBEsol": 0.505, "RPBE": 0.494}, {"member": "1.30 nm, of Al14Sc4Cl", "r²SCAN": 0.484, "PBEsol": 0.486, "RPBE": 0.479}], "agreement": {"margin": 0.02, "all methods": {"on_each_member's_sign": {"agree": 2, "disagree": 0}, "on_each_pair's_order": {"agree": 0, "disagree": 0, "too_close_to_tell": 1}}, "PBEsol against r²SCAN": {"on_each_member's_sign": {"agree": 2, "disagree": 0}, "on_each_pair's_order": {"agree": 0, "disagree": 0, "too_close_to_tell": 1}, "mean_difference": 0.0035, "mean_absolute_difference_as_percent_of_the_mean_size": 0.7, "mean_absolute_difference_in_changes_between_members_as_percent_of_their_mean_size": null}, "RPBE against r²SCAN": {"on_each_member's_sign": {"agree": 2, "disagree": 0}, "on_each_pair's_order": {"agree": 0, "disagree": 0, "too_close_to_tell": 1}, "mean_difference": -0.0055, "mean_absolute_difference_as_percent_of_the_mean_size": 1.1, "mean_absolute_difference_in_changes_between_members_as_percent_of_their_mean_size": null}}}, {"quantity": "the adsorption energy over half a molecule, in eV", "methods_and_checks": ["Plane-wave DFT in VASP, for perfect, free-standing cuts through the crystal, relaxed in r²SCAN, and scaled to each other method's lattice. The cover has one atom in each repeat of the bare film, or 4.2 per nm². It's perfectly ordered, so it changes the bands but scatters nothing. Its atoms lie 4.1 Å apart, in rows that are 5.8 Å apart and run at 0° to [001] and 90° to [1-10]. Sizes are nominal. The ballistic conductance counts the open channels at 300 K, and isn't a resistivity. It hasn't been checked against measurements."], "members": [{"member": "0.72 nm, of Al8Sc2Cl", "r²SCAN": -2.83, "PBEsol": -2.7, "RPBE": -2.45}, {"member": "1.30 nm, of Al14Sc4Cl", "r²SCAN": -2.69, "PBEsol": -2.57, "RPBE": -2.33}], "agreement": {"margin": 0.03, "all methods": {"on_each_member's_sign": {"agree": 2, "disagree": 0}, "on_each_pair's_order": {"agree": 1, "disagree": 0}}, "PBEsol against r²SCAN": {"on_each_member's_sign": {"agree": 2, "disagree": 0}, "on_each_pair's_order": {"agree": 1, "disagree": 0}, "mean_difference": 0.125, "mean_absolute_difference_as_percent_of_the_mean_size": 4.5, "mean_absolute_difference_in_changes_between_members_as_percent_of_their_mean_size": 7.1}, "RPBE against r²SCAN": {"on_each_member's_sign": {"agree": 2, "disagree": 0}, "on_each_pair's_order": {"agree": 1, "disagree": 0}, "mean_difference": 0.37, "mean_absolute_difference_as_percent_of_the_mean_size": 13.4, "mean_absolute_difference_in_changes_between_members_as_percent_of_their_mean_size": 14.3}}}]}